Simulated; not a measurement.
{"formula": "BaNi2S4", "space_group": "P2_1/m", "property": "effective masses", "method": {"name": "r²SCAN without spin–orbit coupling or phonons, as the bare bands' conductivity masses, averaged over each edge's carriers at 300 K", "program": "The DFT code and BoltzTraP2 26.3.1"}, "notes": ["A carrier's mass is the harmonic mean over directions.", "The distance to the next band is the least at one k-point, among the states within 0.1 eV of the edge.", "Coordinates of k are in the reciprocal axes of the conventional cell."], "caution": "Some of these results are doubtful; see the notes after them.", "structure": {"cell": {"a": 6.495, "b": 6.515, "c": 7.145, "beta": 109.43}, "sites": [["Ba", "2e", 0.2825, 0.25, 0.4927], ["Ni", "2a", 0, 0, 0], ["Ni", "2e", 0.5125, 0.25, 0.0079], ["S", "2e", 0.0254, 0.25, 0.8004], ["S", "2e", 0.7909, 0.25, 0.5134], ["S", "4f", 0.3595, 0.0034, 0.1237]], "relaxed_in": "r²SCAN", "starting_structure": "a guess, made by putting other elements into another crystal's structure, and relaxing or resizing it with learned potentials"}, "values": {"electron_mass_mₑ": 1.4, "electron_masses_by_direction_mₑ": {"at 6° from the normal to the bc plane": 0.79, "at 6° from c": 1.8, "along b": 3.9}, "electron_density_of_states_mass_mₑ": 2.3, "effective_density_of_conduction_states_at_300_K_per_cm3": 8.9e+19, "conduction_bottom_at": "near k = (0.42, 0, −0.37)", "distance_to_the_next_conduction_band_eV": 0.29, "hole_mass_mₑ": 3.3, "hole_masses_by_direction_mₑ": {"along b": 2.9, "at 8° from a": 2.9, "at 8° from the normal to the ab plane": 4.5}, "hole_density_of_states_mass_mₑ": 3.7, "effective_density_of_valence_states_at_300_K_per_cm3": 1.8e+20, "valence_top_at": "zone-boundary point k = (0.5, 0, 0)", "distance_to_the_next_valence_band_eV": 0.09}, "ground_state": {"method": "r²SCAN", "program": "dft", "energy_above_hull_meV_per_atom": 33, "magnetic_order": "none"}, "notes_on_the_results": {"notes": ["The gap of these bands, 0.77 eV, is well under HSE06's with spin–orbit coupling, 1.97, but HSE06 can overstate the gaps of such compounds, so either may be the nearer.", "The remaining notes are on the crystal's structure and ground state.", "At its size, the gap in r²SCAN is typically 20 to 40% too narrow, by our tests, and can be under half the real one."], "on_the_method": {"known_error": "We have no test on bands as narrow as its holes', whose masses depend strongly on the functional, and whose real carriers often hop as small polarons."}}, "run_times": {"this_property": ["r²SCAN single point with band energies, 6 runs (14 atoms, 80 k-points): from 10 s (bands at 63 k-points) to 22 s (bands at 320 k-points) on 16 vCPUs (AMD EPYC), summing to 99 s.", "r²SCAN single point with band energies (14 atoms, 80 k-points, bands at 1 k-point): 19 s on 4 vCPUs (AMD EPYC).", "BoltzTraP2, band interpolation and Boltzmann transport (14 atoms, 7 bands, 621 irreducible k-points): 28 s on 4 vCPUs (AMD EPYC).", "Together these used 30 vCPU-minutes."]}}